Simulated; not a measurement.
{"material": "amorphous Si₈₉Al₁₁ oxide", "family": "silicate, aluminate and oxynitride glasses", "design": {"Al": 11, "Mg": 0, "Sr": 0, "La": 0, "Y": 0, "Sc": 0, "Ta": 0, "Ti": 0, "nitrogen": 0}, "nominal_atomic_percent": {"Si": 30.22, "Al": 3.73, "O": 66.04}, "method": "One small cell of this glass, which a learned potential quenched from the melt. r²SCAN in the DFT code relaxed the atoms without spin, in a cell whose volume the potential had set, and HSE06 was run on the result. A gap lies between a cell's highest filled and lowest empty levels at Γ, so tail and defect states count. The formation energy is from the elements' crystals and O₂ and N₂ molecules, with no correction. The quench is many orders of magnitude faster than any real melt's, and the glass has no hydrogen or pores, so a deposited film may be denser or lighter. This composition may crystallise or unmix when it is really melted.", "check_against_measurements": "None of these values has been checked against measurements.", "atoms_in_the_cell": {"Al": 4, "O": 54, "Si": 24}, "shows_crystalline_order": false, "formation_energy_ev_per_atom": -2.908, "r2scan_gap_ev": 5.081, "hse06_gap_ev": 6.191, "relaxation": {"converged": true, "steps": 6, "energy_change_ev": -0.094, "largest_force_left_ev_per_angstrom": 0.025}, "structure_from_the_learned_potential": {"cubic_cell_side_angstrom": 10.692, "positions_angstrom": {"Al": [[7.63, 0.85, 4.236], [0.225, 7.322, 1.735], [5.236, 6.933, 7.506], [5.681, 3.844, 4.171]], "O": [[9.054, 0.08, 3.605], [3.449, 6.199, 4.142], [4.986, 1.932, 1.277], [9.874, 4.72, 4.309], [7.328, 2.773, 0.334], [10.278, 8.979, 5.193], [1.242, 2.6, 7.701], [5.575, 8.808, 0.657], [1.786, 7.606, 5.626], [1.371, 1.128, 1.006], [7.671, 2.161, 7.459], [6.09, 1.979, 3.724], [10.105, 6.542, 6.231], [5.659, 8.295, 6.529], [0.945, 3.821, 1.355], [5.208, 7.389, 9.163], [4.603, 3.789, 5.536], [9.644, 3.976, 6.715], [9.541, 4.139, 10.568], [3.631, 6.038, 6.736], [3.53, 10.399, 0.705], [3.729, 8.406, 2.553], [10.011, 1.387, 6.459], [1.552, 6.923, 2.664], [2.739, 1.744, 9.666], [5.386, 4.505, 2.61], [0.915, 2.232, 3.317], [5.65, 2.04, 9.288], [9.704, 2.006, 1.352], [7.927, 9.234, 7.456], [10.105, 8.608, 2.489], [9.79, 9.69, 9.323], [1.434, 4.996, 5.684], [5.792, 5.26, 7.468], [7.625, 8.252, 9.926], [1.083, 10.377, 3.585], [0.211, 6.266, 0.388], [3.397, 1.305, 3.401], [7.168, 4.64, 4.61], [1.614, 9.878, 9.881], [6.294, 6.333, 0.697], [0.524, 8.257, 7.769], [5.031, 4.168, 0.03], [3.744, 6.073, 1.433], [1.085, 10.669, 7.596], [7.572, 0.259, 9.407], [5.336, 10.436, 2.627], [5.844, 0.158, 7.475], [8.433, 2.493, 4.841], [6.918, 10.351, 5.229], [3.58, 3.706, 8.046], [8.403, 3.918, 2.388], [1.883, 1.295, 5.531], [1.465, 4.268, 9.605]], "Si": [[10.482, 5.048, 5.78], [5.148, 5.27, 1.23], [0.393, 4.689, 0.078], [1.864, 1.069, 3.939], [0.284, 7.92, 6.192], [2.546, 6.197, 5.487], [6.169, 7.651, 10.412], [6.555, 9.631, 6.603], [0.565, 2.292, 1.75], [6.688, 1.19, 8.399], [2.298, 3.09, 8.814], [8.72, 3.23, 0.95], [4.899, 1.292, 2.764], [2.337, 0.455, 10.609], [4.468, 4.509, 6.96], [3.136, 6.9, 2.687], [5.733, 2.715, 0.067], [0.906, 1.333, 6.795], [4.496, 9.474, 1.614], [10.259, 9.7, 3.696], [8.212, 9.491, 9.045], [8.474, 4.014, 3.979], [0.568, 9.602, 8.669], [8.909, 2.545, 6.486]]}}, "structure_relaxed_by_dft": {"cubic_cell_side_angstrom": 10.692, "positions_angstrom": {"Al": [[7.654, 0.845, 4.239], [0.224, 7.322, 1.735], [5.316, 6.898, 7.456], [5.654, 3.814, 4.178]], "O": [[9.087, 0.104, 3.591], [3.46, 6.213, 4.145], [5.007, 1.915, 1.262], [9.833, 4.785, 4.296], [7.331, 2.796, 0.367], [10.306, 9.014, 5.191], [1.284, 2.65, 7.617], [5.45, 8.77, 0.574], [1.793, 7.61, 5.635], [1.327, 1.14, 1.007], [7.701, 2.137, 7.443], [6.086, 1.934, 3.705], [10.105, 6.58, 6.225], [5.681, 8.283, 6.481], [0.941, 3.84, 1.361], [5.336, 7.326, 9.111], [4.561, 3.731, 5.532], [9.64, 3.995, 6.693], [9.54, 4.161, 10.584], [3.64, 6.008, 6.716], [3.494, 10.444, 0.751], [3.667, 8.408, 2.537], [10.038, 1.412, 6.412], [1.528, 6.895, 2.688], [2.681, 1.735, 9.646], [5.373, 4.459, 2.609], [0.94, 2.234, 3.336], [5.688, 2.061, 9.283], [9.685, 2.056, 1.425], [7.901, 9.196, 7.536], [10.088, 8.598, 2.488], [9.791, 9.673, 9.378], [1.407, 5.017, 5.645], [5.813, 5.211, 7.41], [7.646, 8.274, 10.04], [1.101, 10.358, 3.527], [0.234, 6.279, 0.375], [3.409, 1.275, 3.363], [7.116, 4.639, 4.64], [1.599, 9.85, 9.918], [6.288, 6.326, 0.743], [0.527, 8.305, 7.761], [5.033, 4.176, 0.03], [3.735, 6.06, 1.446], [1.049, 0.053, 7.677], [7.59, 0.269, 9.428], [5.346, 10.39, 2.592], [5.865, 0.145, 7.49], [8.427, 2.507, 4.824], [7.007, 10.352, 5.272], [3.601, 3.714, 8.076], [8.364, 3.998, 2.389], [1.907, 1.207, 5.515], [1.439, 4.254, 9.592]], "Si": [[10.463, 5.082, 5.764], [5.139, 5.261, 1.247], [0.396, 4.697, 0.082], [1.88, 1.041, 3.914], [0.3, 7.948, 6.191], [2.547, 6.201, 5.484], [6.187, 7.618, 10.423], [6.578, 9.614, 6.625], [0.557, 2.319, 1.774], [6.713, 1.177, 8.401], [2.289, 3.096, 8.796], [8.715, 3.272, 0.976], [4.913, 1.242, 2.73], [2.305, 0.459, 10.622], [4.465, 4.488, 6.943], [3.112, 6.889, 2.69], [5.744, 2.729, 0.067], [0.923, 1.342, 6.772], [4.459, 9.448, 1.595], [10.272, 9.704, 3.679], [8.21, 9.482, 9.108], [8.428, 4.062, 3.985], [0.552, 9.621, 8.695], [8.919, 2.555, 6.464]]}}, "run_times": ["a learned potential's quench at 7 K/ps in LAMMPS, 4 melts to a run, 4 runs (398 to 400 atoms): 3,912 to 3,989 s each on 4 vCPUs (AMD EPYC).", "a learned potential's quench of 6 small cells in LAMMPS (80 atoms): 227 s on 4 vCPUs (AMD EPYC).", "r²SCAN relaxation, 6 runs (80 to 82 atoms): 12 to 75 s each on 16 vCPUs (AMD EPYC).", "r²SCAN single point, 6 runs (80 to 82 atoms): 7 to 20 s each on 16 vCPUs (AMD EPYC, Intel Xeon).", "HSE06 single point, 6 runs (80 to 82 atoms): 15 to 40 s each on 16 vCPUs (AMD EPYC, Intel Xeon)."]}